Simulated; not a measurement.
{"series": "Diffusion of Cu as an interstitial along grain boundaries of ZrN (rock salt)", "what_changes": "the boundary", "about": "These values are gathered from the members' own records, and the series may have further members that aren't given here. A pair of members is compared in the methods that have both. The methods disagree on it if two put it in opposite orders, each by more than any stated margin, and it's otherwise too close to tell if one is within that margin. Signs are counted likewise. A percentage is null where the mean size is within the margin. Agreement between methods doesn't show that they're right.", "quantities": [{"quantity": "migration barrier in the easiest direction, in eV", "methods_and_checks": ["r²SCAN forms and saddles in the DFT code, from a learned potential's search, with the other methods as single points on those structures, scaled to their own lattices. They're at 0 K, with one defect in a small periodic cell. Each migration barrier counts from the lowest state in its own cell, so a boundary that binds the mover can have a higher one than the crystal and still carry more. A migration barrier leaves out the cost of forming the defect. No antisites were sought. Too few measurements could be compared to pass or fail our migration barriers in conducting compounds. The mean error of r²SCAN was 1.56 eV for 3 loosely measured activation energies of guests in films of TiN (205% of their size, with all of ours too high). Such measurements disagree widely, and a film may have open gaps between its grains."], "members": [{"member": "Σ5 (210)[001] symmetric tilt boundary", "r²SCAN": 0.96, "PBEsol": 0.98, "RPBE": 0.77}, {"member": "Σ5 (310)[001] symmetric tilt boundary", "note": "For Cu as an interstitial, at the boundary: in r²SCAN, the cell without the defect is magnetic, which may be an artefact.", "r²SCAN": 1.9, "PBEsol": 2.27, "RPBE": 1.82}], "agreement": {"margin": 0.05, "all methods": {"on_each_member's_sign": {"agree": 2, "disagree": 0}, "on_each_pair's_order": {"agree": 1, "disagree": 0}}, "PBEsol against r²SCAN": {"on_each_member's_sign": {"agree": 2, "disagree": 0}, "on_each_pair's_order": {"agree": 1, "disagree": 0}, "mean_difference": 0.195, "mean_absolute_difference_as_percent_of_the_mean_size": 13.6, "mean_absolute_difference_in_changes_between_members_as_percent_of_their_mean_size": 37.2}, "RPBE against r²SCAN": {"on_each_member's_sign": {"agree": 2, "disagree": 0}, "on_each_pair's_order": {"agree": 1, "disagree": 0}, "mean_difference": -0.135, "mean_absolute_difference_as_percent_of_the_mean_size": 9.4, "mean_absolute_difference_in_changes_between_members_as_percent_of_their_mean_size": 11.7}}}, {"quantity": "segregation energy of the lowest state, in eV (negative where it's bound)", "methods_and_checks": ["r²SCAN forms and saddles in the DFT code, from a learned potential's search, with the other methods as single points on those structures, scaled to their own lattices. They're at 0 K, with one defect in a small periodic cell. Each migration barrier counts from the lowest state in its own cell, so a boundary that binds the mover can have a higher one than the crystal and still carry more. A migration barrier leaves out the cost of forming the defect. No antisites were sought. Too few measurements could be compared to pass or fail our migration barriers in conducting compounds. The mean error of r²SCAN was 1.56 eV for 3 loosely measured activation energies of guests in films of TiN (205% of their size, with all of ours too high). Such measurements disagree widely, and a film may have open gaps between its grains."], "members": [{"member": "Σ5 (210)[001] symmetric tilt boundary", "r²SCAN": -7.56, "PBEsol": -7.42, "RPBE": -7.14}, {"member": "Σ5 (310)[001] symmetric tilt boundary", "note": "For Cu as an interstitial, at the boundary: in r²SCAN, the cell without the defect is magnetic, which may be an artefact.", "r²SCAN": -6.09, "PBEsol": -6.21, "RPBE": -5.88}], "agreement": {"margin": 0.05, "all methods": {"on_each_member's_sign": {"agree": 2, "disagree": 0}, "on_each_pair's_order": {"agree": 1, "disagree": 0}}, "PBEsol against r²SCAN": {"on_each_member's_sign": {"agree": 2, "disagree": 0}, "on_each_pair's_order": {"agree": 1, "disagree": 0}, "mean_difference": 0.01, "mean_absolute_difference_as_percent_of_the_mean_size": 1.9, "mean_absolute_difference_in_changes_between_members_as_percent_of_their_mean_size": 17.7}, "RPBE against r²SCAN": {"on_each_member's_sign": {"agree": 2, "disagree": 0}, "on_each_pair's_order": {"agree": 1, "disagree": 0}, "mean_difference": 0.315, "mean_absolute_difference_as_percent_of_the_mean_size": 4.6, "mean_absolute_difference_in_changes_between_members_as_percent_of_their_mean_size": 14.3}}}, {"quantity": "migration barrier in the easiest direction less the perfect crystal's, in eV", "methods_and_checks": ["r²SCAN forms and saddles in the DFT code, from a learned potential's search, with the other methods as single points on those structures, scaled to their own lattices. They're at 0 K, with one defect in a small periodic cell. Each migration barrier counts from the lowest state in its own cell, so a boundary that binds the mover can have a higher one than the crystal and still carry more. A migration barrier leaves out the cost of forming the defect. No antisites were sought. Too few measurements could be compared to pass or fail our migration barriers in conducting compounds. The mean error of r²SCAN was 1.56 eV for 3 loosely measured activation energies of guests in films of TiN (205% of their size, with all of ours too high). Such measurements disagree widely, and a film may have open gaps between its grains."], "members": [{"member": "Σ5 (210)[001] symmetric tilt boundary", "PBEsol": 0.09}, {"member": "Σ5 (310)[001] symmetric tilt boundary", "note": "For Cu as an interstitial, at the boundary: in r²SCAN, the cell without the defect is magnetic, which may be an artefact.", "PBEsol": 1.39}]}, {"quantity": "activation energy of that mover's dilute flux in the easiest direction less the perfect crystal's, in eV (with the segregation energy counted)", "methods_and_checks": ["r²SCAN forms and saddles in the DFT code, from a learned potential's search, with the other methods as single points on those structures, scaled to their own lattices. They're at 0 K, with one defect in a small periodic cell. Each migration barrier counts from the lowest state in its own cell, so a boundary that binds the mover can have a higher one than the crystal and still carry more. A migration barrier leaves out the cost of forming the defect. No antisites were sought. Too few measurements could be compared to pass or fail our migration barriers in conducting compounds. The mean error of r²SCAN was 1.56 eV for 3 loosely measured activation energies of guests in films of TiN (205% of their size, with all of ours too high). Such measurements disagree widely, and a film may have open gaps between its grains."], "members": [{"member": "Σ5 (210)[001] symmetric tilt boundary", "r²SCAN": -7.36, "PBEsol": -7.33, "RPBE": -7.08}, {"member": "Σ5 (310)[001] symmetric tilt boundary", "note": "For Cu as an interstitial, at the boundary: in r²SCAN, the cell without the defect is magnetic, which may be an artefact.", "r²SCAN": -4.96, "PBEsol": -4.83, "RPBE": -4.77}], "agreement": {"margin": 0.05, "all methods": {"on_each_member's_sign": {"agree": 2, "disagree": 0}, "on_each_pair's_order": {"agree": 1, "disagree": 0}}, "PBEsol against r²SCAN": {"on_each_member's_sign": {"agree": 2, "disagree": 0}, "on_each_pair's_order": {"agree": 1, "disagree": 0}, "mean_difference": 0.08, "mean_absolute_difference_as_percent_of_the_mean_size": 1.3, "mean_absolute_difference_in_changes_between_members_as_percent_of_their_mean_size": 4.2}, "RPBE against r²SCAN": {"on_each_member's_sign": {"agree": 2, "disagree": 0}, "on_each_pair's_order": {"agree": 1, "disagree": 0}, "mean_difference": 0.235, "mean_absolute_difference_as_percent_of_the_mean_size": 3.8, "mean_absolute_difference_in_changes_between_members_as_percent_of_their_mean_size": 3.7}}}]}